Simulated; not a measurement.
{"series": "Wet etching by OH⁻ with N(CH₃)₄⁺, with 3 further water molecules: Si–H, with SiH₃ or OSiH₃ on the centre", "what_changes": "the number of OSiH₃ groups on the centre", "about": "These values are gathered from the members' own records, and the series may have further members that aren't given here. A pair of members is compared in the methods that have both. The methods disagree on it if two put it in opposite orders, each by more than any stated margin, and it's otherwise too close to tell if one is within that margin. Signs are counted likewise. A percentage is null where the mean size is within the margin. Agreement between methods doesn't show that they're right.", "quantities": [{"quantity": "the free-energy barrier at 25 °C, in kJ/mol, as the largest rise from the separate reactants, their complex or an intermediate", "methods_and_checks": ["Each cluster is a free molecule, whose name gives the bond that breaks after a dash, or as atoms 1 and 2 of its SMILES, and one step's rate isn't a film's etch rate. The functionals' values are def2-TZVPD single points by PySCF 2.15.1, in SMD water unless another continuum is named, on B3LYP-D4's structures, which a learned potential proposed, and with B3LYP-D4's vibrations. Any CCSD(T) is Psi4 1.11's DLPNO, with MP2's correction to the basis limit and ωB97M-V's solvation. The separate reactants are the cluster alone, and the etchant with its waters, each at 1 mol/L but for water, which is pure. Every method's barrier is along the path whose top is the lowest found by ωB97M-V, though it may start from a minimum beside that path, and every method's highest free energy is on that same path, which needn't be the lowest by the other methods. These calculations missed their check against measurements. ωB97M-V's barriers are 13 kJ/mol (17%) off on average for molecules in water, and order 49 of 53 clearly different pairs rightly, but its differences are about as far off as the measured ones are large. Against films' etch rates it's 27 kJ/mol (30%) off for Si, Ge and their compounds, and 44 (54%) too low for metals' oxides. It orders only 24 of 35 clear pairs of films rightly, and wrongly makes nitride faster than silica in dilute HF, and Ge slower than Si in H₂O₂.", "Water's own path also runs in such a bath, so a barrier above water's doesn't mean that this etchant slows the step.", "The etchant's parts start together, and the cost of bringing them together from a dilute bath is left out."], "members": [{"member": "Si(SiH₃)₃–H", "note": "Associative. Its zero leaves out the coming together of C₄H₁₂N⁺ and OH⁻ from a dilute bath, whose free energy is +6 kJ/mol by ωB97M-V at 1 mol/L, from three waters round each.", "ωB97M-V": 74.9, "PBE0-D3(BJ)": 72.1, "r²SCAN-D4": 69.2, "LC-ωPBE-D3(BJ)": 80.4, "ωB97M-V in C-PCM": 68.4}, {"member": "Si(OSiH₃)(SiH₃)₂–H", "note": "Associative. Its zero leaves out the coming together of C₄H₁₂N⁺ and OH⁻ from a dilute bath, whose free energy is +6 kJ/mol by ωB97M-V at 1 mol/L, from three waters round each. Its record lists a doubt.", "ωB97M-V": 34.9, "PBE0-D3(BJ)": 35.8, "r²SCAN-D4": 31.4, "LC-ωPBE-D3(BJ)": 41.9, "ωB97M-V in C-PCM": 34.5}, {"member": "Si(OSiH₃)₂(SiH₃)–H", "note": "Associative. Its zero leaves out the coming together of C₄H₁₂N⁺ and OH⁻ from a dilute bath, whose free energy is +6 kJ/mol by ωB97M-V at 1 mol/L, from three waters round each.", "ωB97M-V": 32.3, "PBE0-D3(BJ)": 35.0, "r²SCAN-D4": 30.5, "LC-ωPBE-D3(BJ)": 34.2, "ωB97M-V in C-PCM": 30.7}, {"member": "Si(OSiH₃)₃–H", "note": "Associative. Its zero leaves out the coming together of C₄H₁₂N⁺ and OH⁻ from a dilute bath, whose free energy is +6 kJ/mol by ωB97M-V at 1 mol/L, from three waters round each.", "ωB97M-V": 48.5, "PBE0-D3(BJ)": 49.9, "r²SCAN-D4": 43.4, "LC-ωPBE-D3(BJ)": 49.1, "ωB97M-V in C-PCM": 57.9}], "agreement": {"margin": 4.0, "all methods": {"on_each_member's_sign": {"agree": 4, "disagree": 0}, "on_each_pair's_order": {"agree": 5, "disagree": 0, "too_close_to_tell": 1}}, "PBE0-D3(BJ) against ωB97M-V": {"on_each_member's_sign": {"agree": 4, "disagree": 0}, "on_each_pair's_order": {"agree": 5, "disagree": 0, "too_close_to_tell": 1}, "mean_difference": 0.55, "mean_absolute_difference_as_percent_of_the_mean_size": 4.1, "mean_absolute_difference_in_changes_between_members_as_percent_of_their_mean_size": 12.0}, "r²SCAN-D4 against ωB97M-V": {"on_each_member's_sign": {"agree": 4, "disagree": 0}, "on_each_pair's_order": {"agree": 5, "disagree": 0, "too_close_to_tell": 1}, "mean_difference": -4.03, "mean_absolute_difference_as_percent_of_the_mean_size": 8.4, "mean_absolute_difference_in_changes_between_members_as_percent_of_their_mean_size": 9.4}, "LC-ωPBE-D3(BJ) against ωB97M-V": {"on_each_member's_sign": {"agree": 4, "disagree": 0}, "on_each_pair's_order": {"agree": 5, "disagree": 0, "too_close_to_tell": 1}, "mean_difference": 3.75, "mean_absolute_difference_as_percent_of_the_mean_size": 7.9, "mean_absolute_difference_in_changes_between_members_as_percent_of_their_mean_size": 16.1}, "ωB97M-V in C-PCM against ωB97M-V": {"on_each_member's_sign": {"agree": 4, "disagree": 0}, "on_each_pair's_order": {"agree": 5, "disagree": 0, "too_close_to_tell": 1}, "mean_difference": 0.225, "mean_absolute_difference_as_percent_of_the_mean_size": 9.4, "mean_absolute_difference_in_changes_between_members_as_percent_of_their_mean_size": 34.6}}}, {"quantity": "the path's highest free energy above the separate reactants at 25 °C, in kJ/mol", "methods_and_checks": ["Each cluster is a free molecule, whose name gives the bond that breaks after a dash, or as atoms 1 and 2 of its SMILES, and one step's rate isn't a film's etch rate. The functionals' values are def2-TZVPD single points by PySCF 2.15.1, in SMD water unless another continuum is named, on B3LYP-D4's structures, which a learned potential proposed, and with B3LYP-D4's vibrations. Any CCSD(T) is Psi4 1.11's DLPNO, with MP2's correction to the basis limit and ωB97M-V's solvation. The separate reactants are the cluster alone, and the etchant with its waters, each at 1 mol/L but for water, which is pure. Every method's barrier is along the path whose top is the lowest found by ωB97M-V, though it may start from a minimum beside that path, and every method's highest free energy is on that same path, which needn't be the lowest by the other methods. These calculations missed their check against measurements. ωB97M-V's barriers are 13 kJ/mol (17%) off on average for molecules in water, and order 49 of 53 clearly different pairs rightly, but its differences are about as far off as the measured ones are large. Against films' etch rates it's 27 kJ/mol (30%) off for Si, Ge and their compounds, and 44 (54%) too low for metals' oxides. It orders only 24 of 35 clear pairs of films rightly, and wrongly makes nitride faster than silica in dilute HF, and Ge slower than Si in H₂O₂.", "Water's own path also runs in such a bath, so a barrier above water's doesn't mean that this etchant slows the step.", "The etchant's parts start together, and the cost of bringing them together from a dilute bath is left out."], "members": [{"member": "Si(SiH₃)₃–H", "ωB97M-V": 74.9, "PBE0-D3(BJ)": 72.1, "r²SCAN-D4": 69.2, "LC-ωPBE-D3(BJ)": 80.4, "ωB97M-V in C-PCM": 68.4}, {"member": "Si(OSiH₃)(SiH₃)₂–H", "ωB97M-V": 33.4, "PBE0-D3(BJ)": 35.8, "r²SCAN-D4": 31.4, "LC-ωPBE-D3(BJ)": 41.9, "ωB97M-V in C-PCM": 33.6}, {"member": "Si(OSiH₃)₂(SiH₃)–H", "ωB97M-V": 32.3, "PBE0-D3(BJ)": 35.0, "r²SCAN-D4": 30.5, "LC-ωPBE-D3(BJ)": 34.2, "ωB97M-V in C-PCM": 27.0}, {"member": "Si(OSiH₃)₃–H", "ωB97M-V": 43.9, "PBE0-D3(BJ)": 49.9, "r²SCAN-D4": 43.4, "LC-ωPBE-D3(BJ)": 49.1, "ωB97M-V in C-PCM": 43.3}], "agreement": {"margin": 4.0, "all methods": {"on_each_member's_sign": {"agree": 4, "disagree": 0}, "on_each_pair's_order": {"agree": 5, "disagree": 0, "too_close_to_tell": 1}}, "PBE0-D3(BJ) against ωB97M-V": {"on_each_member's_sign": {"agree": 4, "disagree": 0}, "on_each_pair's_order": {"agree": 5, "disagree": 0, "too_close_to_tell": 1}, "mean_difference": 2.07, "mean_absolute_difference_as_percent_of_the_mean_size": 7.5, "mean_absolute_difference_in_changes_between_members_as_percent_of_their_mean_size": 19.3}, "r²SCAN-D4 against ωB97M-V": {"on_each_member's_sign": {"agree": 4, "disagree": 0}, "on_each_pair's_order": {"agree": 5, "disagree": 0, "too_close_to_tell": 1}, "mean_difference": -2.5, "mean_absolute_difference_as_percent_of_the_mean_size": 5.4, "mean_absolute_difference_in_changes_between_members_as_percent_of_their_mean_size": 11.4}, "LC-ωPBE-D3(BJ) against ωB97M-V": {"on_each_member's_sign": {"agree": 4, "disagree": 0}, "on_each_pair's_order": {"agree": 5, "disagree": 0, "too_close_to_tell": 1}, "mean_difference": 5.28, "mean_absolute_difference_as_percent_of_the_mean_size": 11.4, "mean_absolute_difference_in_changes_between_members_as_percent_of_their_mean_size": 14.5}, "ωB97M-V in C-PCM against ωB97M-V": {"on_each_member's_sign": {"agree": 4, "disagree": 0}, "on_each_pair's_order": {"agree": 5, "disagree": 0, "too_close_to_tell": 1}, "mean_difference": -3.05, "mean_absolute_difference_as_percent_of_the_mean_size": 6.8, "mean_absolute_difference_in_changes_between_members_as_percent_of_their_mean_size": 17.9}}}]}